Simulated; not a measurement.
{"property": "nucleation of a metal on a surface: a small cluster, flat against heaped", "metal": "Mo", "atoms": 6, "substrate": "bare θ-TaN(0001), ending in Ta", "series": ["Mo clusters on bare θ-TaN(0001), ending in Ta, by the number of atoms", "Clusters of 6 atoms on bare θ-TaN(0001), ending in Ta, by the metal", "Clusters of 6 Mo atoms, by the substrate"], "slab": "The slab was cut from the bulk crystal, with 7 atomic layers, and Ta outermost on both sides. The lowest 3 are held at the bulk's places. Its cell has 84 atoms. θ-TaN has the structure of WC, and isn't the usual hexagonal phase, ε. Barrier films are mostly cubic or amorphous.", "method": "Plane-wave PAW DFT, with a dipole correction, a 3×3 k-mesh and 0.15 eV of Gaussian smearing, from which the energies are extrapolated to none. PBEsol (cutoff 510 eV) chose the structures. r²SCAN+rVV10 (510 eV) and RPBE (510 eV) relaxed those again wherever they give a value, with no wider search. All are on r²SCAN+rVV10's lattice. In the DFT code each final energy had a search for lower electronic states with collinear spins, which doesn't try every magnetic order. There is no spin–orbit, zero-point or thermal term, and no vibrations were calculated. The free atom is in each method's lowest state, which needn't be the real atom's.", "search": "The learned potentials PET-MAD-S v1.6.0 and PET-OMat-S v1.0.0 (with D3) and a third one relaxed 510 random, grown and altered starts, and any that split or came within 4.3 Å of its periodic image was dropped. PBEsol at 450 eV on a 2×2 k-mesh shifted off Γ began to relax 24 of their low structures, and went on with 8, of which 3 had the full settings. A potential also chose some of the relaxations' steps, but every structure here ends on DFT's own forces (at most 0.06 eV/Å, or 0.08 in the other relaxed methods).", "definitions": "A cluster is heaped if an atom sits on top of others, or stands over 1.2 Å above one and clearly further from the slab, so an upright one counts. Any other is called flat, and can be tilted, puckered or even three-dimensional. Either may be a saddle. One under which a bond of the slab has parted counts apart, as reacted. Reactions, alloying and defects weren't searched for. But for their difference, the energies are of the lower of flat and heaped, and a positive binding is a gain.", "known_errors": "This method missed our own marks against measurements. In r²SCAN+rVV10, dimers' binding on metals had a median error of 47% (0.09 eV; always guessing the measured median gives 34%), too strong in 6 of 14, with the right sign in 10 of 11 changes over 0.1 eV. Lone atoms' binding, nearly all on metals, had a median error of 26% (0.53 eV; always guessing the measured median gives 15%), too strong in 21 of 26, with the right sign in 48 of 62 changes over 0.1 eV. Whether the flat cluster of six is the lower gave the observed wetting in 50 of 59 pairs, and wrongly said 'wets' in 9 and 'does not wet' in 0, while guessing that metals alone are wetted gets 50. No nitride, silica or passivated face was among these. A search of twice the effort from another seed, on 25 random pairs of this sort, ended over 0.1 eV lower for 8 of 129 structures and as much higher for 1 (by at most 1.2 eV, or 11% of that one's binding against free atoms). It found 6 forms that the first hadn't, and missed 3. With a denser mesh (and a metal one layer thicker) or a wider sheet, the binding per atom of 12 clusters of four against free atoms moved by at most 0.09 eV (2%). Heaped less flat moved by at most 0.11 eV (10% of its mean size), but for one case whose new search missed the lowest heap, by 2.0 eV.", "doubts": ["Some of these results are doubtful; see the notes after them."], "energies_eV": {"heaped less flat, for the whole cluster (positive if flat is lower)": {"PBEsol": 0.78, "r²SCAN+rVV10": 0.97, "RPBE": 0.78}, "binding per atom, against lone adatoms": {"PBEsol": 0.56, "r²SCAN+rVV10": 0.41, "RPBE": 0.37}, "binding of the last atom, against a lone adatom": {"PBEsol": 0.67, "r²SCAN+rVV10": 0.54, "RPBE": 0.49}, "energy per atom over the bulk metal": {"PBEsol": 0.66, "r²SCAN+rVV10": 0.6, "RPBE": 0.52}, "binding per atom, against free atoms": {"PBEsol": 6.46, "r²SCAN+rVV10": 5.39, "RPBE": 5.14}, "binding against two clusters, of 4 and 2 atoms": {"PBEsol": 0.21, "r²SCAN+rVV10": 0.03, "RPBE": -0.08}, "binding against two clusters, of 3 and 3 atoms": {"PBEsol": 0.78, "r²SCAN+rVV10": 0.44, "RPBE": 0.38}}, "agreement_on_the_sign": {"heaped less flat, for the whole cluster (positive if flat is lower)": "all 3 methods agree", "binding per atom, against lone adatoms": "all 3 methods agree"}, "structures_in_PBEsol": {"surface_cell_ang": [[10.15, 0.0], [-5.07, 8.79]], "flat": {"shape": "planar", "raised_atoms": 0, "distances_between_neighbours_ang": [2.26, 2.35, 2.37, 2.5, 2.76, 2.82, 2.86, 2.91, 3.26], "each_atom's_nearest_in_the_slab_ang": ["Ta 2.65, Ta 2.84", "Ta 2.58, Ta 2.74", "Ta 2.56, Ta 2.59", "Ta 2.65, Ta 2.65, Ta 3.02", "Ta 2.62, Ta 2.68", "Ta 2.51, Ta 2.82"], "heights_over_the_clean_slab's_highest_atom_but_H_ang": [2.27, 2.18, 2.1, 2.16, 2.21, 2.2], "largest_move_of_a_slab_atom_but_H_ang": 0.08, "bader_charge_e": -1.58, "atoms'_Hirshfeld_moments_muB": [0.0, 0.0, 0.0, 0.0, 0.0, 0.0], "moment_of_the_cell_muB": 0.0, "work_function_eV": 3.62, "binding_within_the_cluster_lifted_off_and_frozen_eV": 17.23, "binding_of_that_frozen_cluster_to_the_slab_eV": 21.52, "distance_to_its_periodic_image_ang": 5.0, "atoms_from_its_middle_ang": ["Mo 0.49 -0.40 0.08", "Mo -1.35 1.10 0.00", "Mo -0.56 -2.66 -0.08", "Mo 1.14 2.44 -0.03", "Mo 2.87 0.99 0.02", "Mo -2.59 -1.47 0.01"], "nearest_slab_atoms_ang": ["Ta -1.71 -0.56 -2.15", "Ta -1.81 -3.49 -2.16", "Ta -1.74 2.42 -2.19", "Ta 0.79 -2.05 -2.20", "Ta 3.30 2.41 -2.13", "Ta 0.76 0.95 -2.18", "Ta 0.75 3.90 -2.21", "Ta 3.31 -0.54 -2.13", "Ta -4.31 -1.97 -2.16", "Ta 0.77 -4.93 -2.16"]}, "heaped": {"shape": "three-dimensional", "raised_atoms": 1, "distances_between_neighbours_ang": [2.31, 2.36, 2.45, 2.48, 2.6, 2.61, 2.8, 2.8, 2.93, 3.35], "each_atom's_nearest_in_the_slab_ang": ["Ta 2.56, Ta 2.67", "Ta 2.55, Ta 2.67, Ta 2.93", "Ta 2.67, Ta 2.83, Ta 2.88", "Ta 2.55, Ta 2.74", "Ta 2.88", "Ta 2.58, Ta 2.59, Ta 2.95"], "heights_over_the_clean_slab's_highest_atom_but_H_ang": [2.1, 2.1, 2.25, 2.16, 3.03, 2.07], "largest_move_of_a_slab_atom_but_H_ang": 0.19, "bader_charge_e": -1.32, "atoms'_Hirshfeld_moments_muB": [0.0, 0.0, 0.0, 0.0, 0.0, 0.0], "moment_of_the_cell_muB": 0.0, "work_function_eV": 3.59, "binding_within_the_cluster_lifted_off_and_frozen_eV": 17.08, "binding_of_that_frozen_cluster_to_the_slab_eV": 20.89, "distance_to_its_periodic_image_ang": 5.4, "atoms_from_its_middle_ang": ["Mo 0.80 -1.85 -0.18", "Mo 0.59 2.37 -0.19", "Mo -2.24 0.57 -0.03", "Mo -1.80 -1.75 -0.12", "Mo 0.10 0.31 0.74", "Mo 2.53 0.35 -0.21"], "nearest_slab_atoms_ang": ["Ta -2.96 -1.07 -2.29", "Ta -0.44 3.33 -2.31", "Ta -0.40 -2.58 -2.33", "Ta 2.19 -1.09 -2.33", "Ta 2.16 1.87 -2.29", "Ta -2.93 1.84 -2.27", "Ta -0.33 0.35 -2.11", "Ta 4.69 0.40 -2.23", "Ta 2.12 -4.01 -2.27", "Ta -2.98 -4.01 -2.23"]}}, "lone_adatom": {"binding_against_the_free_atom_eV": {"PBEsol": 5.9, "r²SCAN+rVV10": 4.98, "RPBE": 4.76}, "in_PBEsol": {"each_atom's_nearest_in_the_slab_ang": ["Ta 2.55, Ta 2.55, Ta 2.56"], "heights_over_the_clean_slab's_highest_atom_but_H_ang": [1.88], "largest_move_of_a_slab_atom_but_H_ang": 0.05, "bader_charge_e": -0.44, "atoms'_Hirshfeld_moments_muB": [0.0], "moment_of_the_cell_muB": 0.0, "work_function_eV": 4.5}}, "free_atom's_unpaired_electrons": {"PBEsol": 6.0, "r²SCAN+rVV10": 6.0, "RPBE": 6.0}, "bulk_metal_cohesive_energy_eV": {"PBEsol": 7.12, "r²SCAN+rVV10": 5.99, "RPBE": 5.65}, "clean_slab_in_PBEsol": {"work_function_eV": 5.13}, "other_runs": "Those of the lone adatom, the clean slab and the other references are in this pair's record of two atoms, and each smaller cluster's in its own.", "notes_on_the_results": {"doubts": ["With 6 Mo a learned potential gave a lower structure that came too near its periodic image, such as an endless chain, so a larger cell may hold a lower and longer shape.", "The program questioned the state or energy of the heaped cluster of 5 in r²SCAN+rVV10 (unconfirmed_state) and the clean slab in r²SCAN+rVV10 (lower_energy_magnetic_state, unconfirmed_state).", "The clean slab is magnetic in r²SCAN+rVV10, which may be an artefact, and the energies there include whatever of that magnetism the metal quenches."]}, "run_times": ["relaxations with a learned potential, and not DFT, 5 runs (90 atoms): 1 to 16 s each on one shared H100.", "search for a cluster's structures on the learned potential PET-MAD-S v1.6.0 (90 atoms): 1,013 s on 8 vCPUs (AMD EPYC).", "search for a cluster's structures on the learned potential PET-OMat-S v1.0.0 (90 atoms): 661 s on 8 vCPUs (AMD EPYC).", "PBEsol points of a first look at a cluster, in the DFT code, 11 runs (90 atoms): 248 to 385 s each on 8 vCPUs (AMD EPYC, Intel Xeon).", "PBEsol points of a first look at a cluster (first steps chosen on PET-MAD-S v1.6.0, corrected to them), in the DFT code, 9 runs (90 atoms): 285 to 546 s each on 8 vCPUs (AMD EPYC, Intel Xeon).", "PBEsol points of a first look at a cluster (first steps chosen on PET-OMat-S v1.0.0, corrected to them), in the DFT code, 4 runs (90 atoms): 275 to 387 s each on 8 vCPUs (AMD EPYC).", "PBEsol points that relax a cluster (first steps chosen on PET-MAD-S v1.6.0, corrected to them), in the DFT code, 3 runs (90 atoms): 163 to 587 s each on 8 vCPUs (AMD EPYC).", "PBEsol points that relax a cluster, in the DFT code, 2 runs (90 atoms): 166 to 197 s each on 8 vCPUs (AMD EPYC).", "PBEsol points that relax a cluster (first steps chosen on PET-OMat-S v1.0.0, corrected to them), in the DFT code (90 atoms): 306 s on 8 vCPUs (AMD EPYC).", "PBEsol points that relax a cluster, with the search for lower states, in the DFT code, 2 runs (90 atoms): 608 to 758 s each on 16 vCPUs (AMD EPYC).", "PBEsol points that relax a cluster, with the search for lower states (first steps chosen on PET-MAD-S v1.6.0, corrected to them), in the DFT code (90 atoms): 714 s on 16 vCPUs (AMD EPYC).", "r²SCAN+rVV10 points that relax a cluster, with the search for lower states, in the DFT code, 2 runs (90 atoms): 4,592 to 6,419 s each on 16 vCPUs (AMD EPYC).", "RPBE points that relax a cluster, with the search for lower states, in the DFT code, 2 runs (90 atoms): 1,200 to 1,301 s each on 16 vCPUs (AMD EPYC).", "PBEsol single points of a cluster lifted off its slab, with the search for lower states, in the DFT code, 2 runs (6 atoms): 69 to 75 s each on 8 vCPUs (AMD EPYC)."]}